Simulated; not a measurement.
{"subject": "Diffusion of W along the coincidence interface of Mo(110) with Ti-terminated TiN(111)", "series": ["Solutes and the host's own atoms diffusing along the coincidence interface of Mo(110) with Ti-terminated TiN(111), in which the moving element changes", "Diffusion of W along interfaces of Mo (bcc), in which the liner or cap changes"], "method": "Plane-wave PAW r²SCAN, at a cutoff of 510 eV, with no spin–orbit coupling, zero-point energy, tunnelling or entropy. The periodic cell has 175 sites and one defect, 7.7 Å from its images. Its size is fixed, as are the atoms at its second interface, 13.5 Å away through the Mo and 9.6 Å on the other side. The perfect crystal's cell has 128 sites, and meshes that are about as dense. A learned potential proposed the defect's forms and the hops between them, some of several atoms at once, from 4.5 Å into the Mo, where heights are negative, to 1.0 Å beyond the interface. The guest wasn't tried on the sites of the TiN or inside that, where it may lie lower. An optimiser of ours then relaxed on r²SCAN's forces the forms that might be lowest, and the forms and saddles of the lowest routes, aiming at 0.03 eV/Å, on 4 k-points and with a Gaussian smearing of 0.25 eV. Those runs had no spin. It passed by those of the host's hops that the potential, corrected by the case's DFT results, put about 0.3 eV or more under their route's top. Hops in which atoms pass from site to site in a ring round the cell were left out. Each relaxed hop was traced from end to end, in steps that move no atom by more than about 1 Å, so a short one may have no points but its ends and its top. No frequencies were calculated. Each energy is a single point on 24 k-points, with a search for lower electronic states, extrapolated from a smearing of 0.15 eV. There the program solves a few k-points and interpolates to the rest, and the search's trials take a coarser mesh. The other methods are such single points on r²SCAN's deciding structures, on 24 k-points, scaled to their own volume of Mo: PBEsol (480 eV, lengths × 0.9932) and RPBE (480 eV, lengths × 1.008). Lengths, charges and moments are r²SCAN's. A route is a chain of hops that carries W on without end, at least partly along the named direction, and its migration barrier is its highest point over that defect's lowest form. A guest and its vacancy or extra atom travel together, within about half the cell's width, so routes on which they part are left out. Each activation energy counts from the lowest state in its own cell, so where the interface binds the mover it can have a higher one than the crystal and still carry more. An activation energy adds the cost of forming that defect from the lowest state of W in the same cell, with the host's atoms taken from or given to the perfect crystal.", "known_errors": "In random cases without a gap, a second search, twice as hard and on another potential, changed the easiest direction's value by 0.03 eV on average (2% of the mean value), and by over 0.1 eV in 4 of 32, and the other direction's by 0.02 eV on average (1% of the mean value), and by over 0.1 eV in 3 of 32. In tests, mostly of metals' grain boundaries, a new search in a cell of about twice the area changed the easiest direction's value by 0.15 eV on average (8% of the mean value), and by over 0.1 eV in 7 of 12, and the other direction's by 0.13 eV on average (6% of the mean value), and by over 0.1 eV in 3 of 11. One ordered boundary or interface at 0 K isn't a real one, which is more disordered and has many routes.", "lab_check": "This sort missed its lab check, of activation energies along wires' interfaces. Differences between liners or caps were off by 0.39 eV, or 128% of their measured size. Real liners and caps are often amorphous, and ours are crystals.", "clean_interface": {"method": "r²SCAN", "surface_cells_of_wire_and_partner": [14, 13], "angle_between_their_shortest_lattice_vectors_deg": 0.8, "wire_strain_percent": 0, "partner_principal_strains_percent": [0.2, -2.7], "wire_thickness_A": 13.5, "partner_thickness_A": 9.7, "wire_atoms_in_a_full_layer": 14, "wire_atoms_added_at_the_interface": 0, "wires_outer_layers": [{"atoms": 14, "spacing_from_the_partners_first_layer_A": 2.35}], "pairs_across_the_interface": {"Mo-N": {"shortest_A": 3.59}, "Mo-Ti": {"shortest_A": 2.71, "within_3.77_A": {"pairs_per_nm2": 51.9, "mean_A": 3.07}}}, "work_of_separation_J_m2": 5.09, "work_of_parting_one_layer_within_the_wire_J_m2": 6.05, "found_by": "learned potentials' searches over translations and the number of the wire's atoms, with the lowest forms relaxed in r²SCAN. The orientation and termination were chosen, and the interface was kept sharp."}, "in_the_perfect_crystal": [{"defect": "W on a site", "searched": {"PET-MAD": {"starts": 5, "forms": 1}, "r²SCAN": {"forms": 1}}, "forms": [{"form": "A", "W": {"neighbours_A": {"Mo": [2.73, 2.73, 2.73, 2.73, 2.73, 2.73, 2.73, 2.73, 3.15, 3.15, 3.15, 3.15, 3.15, 3.15]}, "next_atom_beyond_those_A": 4.46, "Voronoi_volume_A3": 15.7, "from_the_nearest_Mo_site_A": 0.0, "Bader_charge_e": -0.17}, "over_the_lowest_form_eV": {"r²SCAN": 0.0}}], "lowest_form_over_the_lowest_state_of_W_here_eV": {"r²SCAN": 0.0, "PBEsol": 0.0, "RPBE": 0.0}}, {"defect": "W in place of Mo, with one Mo vacancy", "searched": {"PET-MAD": {"starts": 25, "forms": 6, "paths": 16}, "r²SCAN": {"forms": 6, "paths": 1}}, "forms": [{"form": "A", "W": {"neighbours_A": {"Mo": [2.71, 2.71, 2.71, 2.71, 2.75, 2.75, 2.75, 2.75, 3.14, 3.14, 3.14, 3.14, 3.18]}, "next_atom_beyond_those_A": 4.41, "Voronoi_volume_A3": 15.9, "from_the_nearest_Mo_site_A": 0.03, "Bader_charge_e": -0.24}, "emptiest_Mo_site_before_it_was_emptied": {"neighbours_A": {"Mo": [2.73, 2.73, 2.73, 2.73, 2.73, 2.73, 2.73, 2.73, 3.15, 3.15, 3.15, 3.15, 3.15, 3.15]}, "next_atom_beyond_those_A": 4.46, "Voronoi_volume_A3": 15.6}, "nearest_atom_to_that_site_now_A": 2.71, "W_to_that_A": 3.12, "over_the_lowest_form_eV": {"r²SCAN": 0.0}}, {"form": "B", "W": {"neighbours_A": {"Mo": [2.7, 2.71, 2.71, 2.73, 2.73, 2.73, 2.74, 3.12, 3.12, 3.12, 3.16, 3.16, 3.16]}, "next_atom_beyond_those_A": 4.43, "Voronoi_volume_A3": 17.1, "from_the_nearest_Mo_site_A": 0.02, "Bader_charge_e": -0.12}, "emptiest_Mo_site_before_it_was_emptied": {"neighbours_A": {"Mo": [2.73, 2.73, 2.73, 2.73, 2.73, 2.73, 2.73, 2.73, 3.15, 3.15, 3.15, 3.15, 3.15, 3.15]}, "next_atom_beyond_those_A": 4.46, "Voronoi_volume_A3": 15.6}, "nearest_atom_to_that_site_now_A": 2.7, "W_to_that_A": 2.71, "over_the_lowest_form_eV": {"r²SCAN": 0.05}}], "lowest_form_over_the_lowest_state_of_W_here_eV": {"r²SCAN": 3.06, "PBEsol": 2.98, "RPBE": 2.76}, "main_hops": [{"hop": 1, "between_forms": ["B", "B"], "atoms_that_move_A": [["W", 2.69]], "W_at_the_top": {"neighbours_A": {"Mo": [2.67, 2.67, 2.67, 2.67, 2.67, 2.67]}, "next_atom_beyond_those_A": 3.37, "Voronoi_volume_A3": 19.4, "Bader_charge_e": -0.01}, "top_over_its_two_ends_eV": {"r²SCAN": [1.6, 1.6]}, "top_over_the_lowest_form_eV": {"r²SCAN": 1.65}}], "lowest_route_in_any_direction": {"hops_in_a_repeat": 5, "repeat_A": 2.74, "highest_hop": 1, "migration_barrier_eV": {"r²SCAN": 1.65, "PBEsol": 1.5, "RPBE": 1.46}}}, {"defect": "W as an interstitial, or on a site beside an interstitial Mo atom", "not_calculated": "The learned potential put this defect's forms, and any routes that it found, over 1 eV above another's."}], "at_the_interface": [{"defect": "W on a site", "searched": {"PET-MAD": {"starts": 44, "forms": 28}, "r²SCAN": {"forms": 28}}, "forms": [{"form": "A", "W": {"height_A": -3.38, "neighbours_A": {"Mo": [2.67, 2.72, 2.73, 2.73, 2.73, 2.73, 2.74, 2.75, 3.13, 3.14, 3.15, 3.15, 3.15, 3.16]}, "next_atom_beyond_those_A": 4.39, "Voronoi_volume_A3": 15.6, "from_the_nearest_Mo_site_A": 0.01, "Bader_charge_e": -0.15}, "over_the_lowest_form_eV": {"r²SCAN": 0.0}}], "lowest_form_over_the_lowest_state_of_W_here_eV": {"r²SCAN": 0.0, "PBEsol": 0.0, "RPBE": 0.0}}, {"defect": "W in place of Mo, with one Mo vacancy", "searched": {"PET-MAD": {"starts": 312, "forms": 297, "paths": 554}, "r²SCAN": {"forms": 37, "paths": 19, "further_tops_looked_at": 11}}, "forms": [{"form": "A", "W": {"height_A": -1.2, "neighbours_A": {"Mo": [2.67, 2.71, 2.71, 2.71, 2.77, 3.06, 3.16, 3.21, 3.27], "Ti": [2.74, 2.95, 3.27]}, "next_atom_beyond_those_A": 3.61, "Voronoi_volume_A3": 18.2, "from_the_nearest_Mo_site_A": 0.02, "Bader_charge_e": -0.59}, "emptiest_Mo_site_before_it_was_emptied": {"height_A": -1.21, "neighbours_A": {"Mo": [2.68, 2.68, 2.69, 2.71, 2.74, 2.75, 3.12, 3.14, 3.19, 3.22], "Ti": [2.73, 3.05, 3.12]}, "next_atom_beyond_those_A": 3.61, "Voronoi_volume_A3": 16.2}, "nearest_atom_to_that_site_now_A": 2.6, "W_to_that_A": 2.66, "over_the_lowest_form_eV": {"r²SCAN": 0.0}}, {"form": "B", "W": {"height_A": -1.19, "neighbours_A": {"Mo": [2.63, 2.71, 2.72, 2.76, 2.78, 3.07, 3.07, 3.16, 3.27], "Ti": [2.71, 2.93, 3.19]}, "next_atom_beyond_those_A": 3.6, "Voronoi_volume_A3": 18.0, "from_the_nearest_Mo_site_A": 0.09, "Bader_charge_e": -0.56}, "emptiest_Mo_site_before_it_was_emptied": {"height_A": -1.21, "neighbours_A": {"Mo": [2.68, 2.68, 2.69, 2.71, 2.74, 2.75, 3.12, 3.14, 3.19, 3.22], "Ti": [2.73, 3.05, 3.12]}, "next_atom_beyond_those_A": 3.61, "Voronoi_volume_A3": 16.2}, "nearest_atom_to_that_site_now_A": 2.61, "W_to_that_A": 2.61, "over_the_lowest_form_eV": {"r²SCAN": 0.02}}, {"form": "C", "W": {"height_A": -1.18, "neighbours_A": {"Mo": [2.63, 2.71, 2.72, 2.77, 2.77, 3.05, 3.08, 3.15, 3.23], "Ti": [2.7, 2.89, 3.25]}, "next_atom_beyond_those_A": 3.6, "Voronoi_volume_A3": 17.8, "from_the_nearest_Mo_site_A": 0.01, "Bader_charge_e": -0.58}, "emptiest_Mo_site_before_it_was_emptied": {"height_A": -1.2, "neighbours_A": {"Mo": [2.66, 2.69, 2.71, 2.71, 2.73, 2.75, 3.13, 3.14, 3.15, 3.22], "Ti": [2.72, 3.0, 3.15]}, "next_atom_beyond_those_A": 3.6, "Voronoi_volume_A3": 16.1}, "nearest_atom_to_that_site_now_A": 2.61, "W_to_that_A": 2.7, "over_the_lowest_form_eV": {"r²SCAN": 0.03}}, {"form": "D", "W": {"height_A": -1.19, "neighbours_A": {"Mo": [2.64, 2.72, 2.73, 2.74, 2.76, 3.07, 3.09, 3.11, 3.17], "Ti": [2.7, 2.88, 3.31]}, "next_atom_beyond_those_A": 3.62, "Voronoi_volume_A3": 17.7, "from_the_nearest_Mo_site_A": 0.09, "Bader_charge_e": -0.61}, "emptiest_Mo_site_before_it_was_emptied": {"height_A": -1.19, "neighbours_A": {"Mo": [2.68, 2.7, 2.72, 2.73, 2.74, 2.76, 3.12, 3.15, 3.2, 3.22], "Ti": [2.74, 2.94, 3.27]}, "next_atom_beyond_those_A": 3.61, "Voronoi_volume_A3": 16.4}, "nearest_atom_to_that_site_now_A": 2.48, "W_to_that_A": 2.66, "over_the_lowest_form_eV": {"r²SCAN": 0.08}}, {"form": "E", "W": {"height_A": -1.18, "neighbours_A": {"Mo": [2.69, 2.72, 2.72, 2.74, 2.76, 3.08, 3.17, 3.18, 3.22], "Ti": [2.74, 2.83, 3.35]}, "next_atom_beyond_those_A": 3.55, "Voronoi_volume_A3": 17.8, "from_the_nearest_Mo_site_A": 0.11, "Bader_charge_e": -0.62}, "emptiest_Mo_site_before_it_was_emptied": {"height_A": -1.18, "neighbours_A": {"Mo": [2.67, 2.71, 2.72, 2.72, 2.74, 2.76, 3.12, 3.13, 3.16, 3.19], "Ti": [2.71, 2.9, 3.24]}, "next_atom_beyond_those_A": 3.59, "Voronoi_volume_A3": 16.1}, "nearest_atom_to_that_site_now_A": 2.58, "W_to_that_A": 2.71, "over_the_lowest_form_eV": {"r²SCAN": 0.11}}, {"form": "F", "W": {"height_A": -1.24, "neighbours_A": {"Mo": [2.66, 2.67, 2.7, 2.71, 2.71, 2.72, 3.1, 3.18, 3.22], "Ti": [2.74, 3.07, 3.12]}, "next_atom_beyond_those_A": 3.63, "Voronoi_volume_A3": 16.4, "from_the_nearest_Mo_site_A": 0.03, "Bader_charge_e": -0.63}, "emptiest_Mo_site_before_it_was_emptied": {"height_A": -3.43, "neighbours_A": {"Mo": [2.7, 2.71, 2.72, 2.72, 2.73, 2.73, 2.74, 2.78, 3.13, 3.13, 3.14, 3.15, 3.16, 3.16]}, "next_atom_beyond_those_A": 4.43, "Voronoi_volume_A3": 15.6}, "nearest_atom_to_that_site_now_A": 2.68, "W_to_that_A": 3.11, "over_the_lowest_form_eV": {"r²SCAN": 0.2}}, {"form": "G", "W": {"height_A": -1.23, "neighbours_A": {"Mo": [2.63, 2.69, 2.7, 2.7, 2.72], "Ti": [2.71]}, "next_atom_beyond_those_A": 3.07, "Voronoi_volume_A3": 17.6, "from_the_nearest_Mo_site_A": 0.09, "Bader_charge_e": -0.58}, "emptiest_Mo_site_before_it_was_emptied": {"height_A": -1.17, "neighbours_A": {"Mo": [2.71, 2.72, 2.72, 2.74, 2.75, 2.78], "Ti": [2.79, 2.84]}, "next_atom_beyond_those_A": 3.14, "Voronoi_volume_A3": 16.5}, "nearest_atom_to_that_site_now_A": 2.61, "W_to_that_A": 2.74, "over_the_lowest_form_eV": {"r²SCAN": 0.35}}], "lowest_form_over_the_lowest_state_of_W_here_eV": {"r²SCAN": 2.96, "PBEsol": 2.91, "RPBE": 2.68}, "main_hops": [{"hop": 1, "between_forms": ["D", "E"], "atoms_that_move_A": [["W", 2.66]], "W_at_the_top": {"height_A": -1.13, "neighbours_A": {"Mo": [2.57, 2.58, 2.67, 2.84, 3.08], "Ti": [2.6, 2.99]}, "next_atom_beyond_those_A": 3.32, "Voronoi_volume_A3": 19.5, "Bader_charge_e": -0.57}, "top_over_its_two_ends_eV": {"r²SCAN": [1.07, 1.04]}, "top_over_the_lowest_form_eV": {"r²SCAN": 1.15}}, {"hop": 2, "between_forms": ["F", "G"], "atoms_that_move_A": [["Mo", 2.74]], "Mo_at_the_top": {"height_A": -2.65, "neighbours_A": {"Mo": [2.62, 2.66, 2.67, 2.72, 2.83, 3.08, 3.14, 3.17], "W": [2.7]}, "next_atom_beyond_those_A": 3.52, "Voronoi_volume_A3": 19.1, "Bader_charge_e": 0.13}, "top_over_its_two_ends_eV": {"r²SCAN": [1.24, 1.1]}, "top_over_the_lowest_form_eV": {"r²SCAN": 1.44}}], "lowest_route_along_[-111]": {"hops_in_a_repeat": 19, "repeat_A": {"[-111]": 7.28, "[1-12]": 2.57}, "highest_hop": 2, "migration_barrier_eV": {"r²SCAN": 1.44, "PBEsol": 1.36, "RPBE": 1.3}}, "lowest_route_along_[1-12]": {"hops_in_a_repeat": 19, "repeat_A": {"[-111]": 7.28, "[1-12]": 2.57}, "highest_hop": 2, "migration_barrier_eV": {"r²SCAN": 1.44, "PBEsol": 1.36, "RPBE": 1.3}}}, {"defect": "W as an interstitial, or on a site beside an interstitial Mo atom", "not_calculated": "The learned potential put this defect's forms, and any routes that it found, over 1 eV above another's."}], "result": {"in the perfect crystal": {"carried_in_r²SCAN_by": "W in place of Mo, with one Mo vacancy", "activation_energy_eV": {"r²SCAN": 4.71, "PBEsol": 4.47, "RPBE": 4.21}}, "along [-111]": {"carried_in_r²SCAN_by": "W in place of Mo, with one Mo vacancy", "activation_energy_eV": {"r²SCAN": 4.4, "PBEsol": 4.26, "RPBE": 3.97}}, "along [1-12]": {"carried_in_r²SCAN_by": "W in place of Mo, with one Mo vacancy", "activation_energy_eV": {"r²SCAN": 4.4, "PBEsol": 4.26, "RPBE": 3.97}}, "segregation_energy_eV_negative_if_bound": {"r²SCAN": 0.0, "PBEsol": 0.01, "RPBE": 0.01}, "easiest_top_over_the_lowest_state_in_the_perfect_crystal_eV": {"r²SCAN": 4.4, "PBEsol": 4.27, "RPBE": 3.98}, "easiest_direction_less_the_perfect_crystal_eV": {"r²SCAN": -0.31, "PBEsol": -0.21, "RPBE": -0.24}, "agreement": "The methods agree on the sign. In r²SCAN, PBEsol and RPBE the activation energy is lower along the interface. They span 0.10 eV, or 32% of the largest.", "with_the_segregation_energy_counted": {"about": "That difference plus the segregation energy is the change in the activation energy of the flux of W, while it's dilute and in equilibrium with the perfect crystal. A strongly bound one soon fills its sites, and then gains less.", "easiest_direction_less_the_perfect_crystal_eV": {"r²SCAN": -0.31, "PBEsol": -0.2, "RPBE": -0.23}, "agreement": "The methods agree on the sign. In r²SCAN, PBEsol and RPBE that flux has a lower activation energy along the interface. They span 0.11 eV, or 35% of the largest."}, "log10_rates": {"about": "The common logarithm of (kT/h) exp(−E/kT), per second, with that activation energy as E. The prefactor is assumed, and entropies and correlation are left out, so it may be off by a few powers of ten.", "at_100_C": {"easiest direction": {"r²SCAN": -46.5, "PBEsol": -44.6, "RPBE": -40.7, "spread": 5.8}, "perfect crystal": {"r²SCAN": -50.7, "PBEsol": -47.5, "RPBE": -44.0, "spread": 6.7}}, "at_400_C": {"easiest direction": {"r²SCAN": -19.8, "PBEsol": -18.7, "RPBE": -16.6, "spread": 3.2}, "perfect crystal": {"r²SCAN": -22.1, "PBEsol": -20.3, "RPBE": -18.4, "spread": 3.7}}}}, "structures": {"of": "W in place of Mo, with one Mo vacancy, at the interface, relaxed in r²SCAN", "cell_A": [[7.2762, 2.5725, 0.0], [-1.819, 12.8626, 0.0], [1.4082, 1.3979, 23.1221]], "interface_at_z_A": 11.56, "symbols": "N N N N N N N N N N N N N Ti Ti Ti Ti Ti Ti Ti Ti Ti Ti Ti Ti Ti Mo Mo Mo Mo Mo Mo Mo Mo Mo Mo Mo Mo Mo Mo Ti Ti Ti Ti Ti Ti Ti Ti Ti Ti Ti Ti Ti N N N N N N N N N N N N N Ti Ti Ti Ti Ti Ti Ti Ti Ti Ti Ti Ti Ti N N N N N N N N N N N N N Ti Ti Ti Ti Ti Ti Ti Ti Ti Ti Ti Ti Ti Mo Mo Mo Mo Mo Mo Mo Mo Mo Mo Mo Mo Mo Mo Mo Mo Mo Mo Mo Mo Mo Mo Mo Mo Mo Mo Mo Mo Mo Mo Mo Mo Mo Mo Mo Mo Mo Mo Mo Mo Mo Mo Mo Mo Mo Mo Mo Mo Mo Mo Mo Mo Mo Mo Mo Mo Mo Mo Mo Mo Mo Mo Mo Mo Mo Mo Mo Mo W", "lowest_form_A": [[0.02, 13.75, 18.85], [1.5, 11.16, 18.86], [6.19, 3.46, 18.85], [5.85, 13.73, 18.86], [7.36, 11.15, 18.87], [1.68, 6.02, 18.86], [2.94, 13.74, 18.85], [4.42, 11.15, 18.86], [5.99, 8.58, 18.86], [7.6, 6.03, 18.85], [3.03, 8.58, 18.87], [4.64, 6.02, 18.85], [3.26, 3.46, 18.85], [1.85, 2.61, 20.04], [1.47, 12.88, 20.05], [6.18, 5.19, 20.03], [5.85, 15.46, 20.05], [-0.0, 10.3, 20.05], [1.55, 7.74, 20.03], [4.77, 2.6, 20.05], [4.37, 12.88, 20.05], [5.86, 10.31, 20.04], [7.5, 7.76, 20.02], [2.92, 10.3, 20.05], [4.52, 7.74, 20.02], [3.21, 5.19, 20.02], [-0.44, 14.19, 22.39], [3.23, 3.9, 22.43], [2.43, 6.52, 22.39], [1.53, 9.12, 22.4], [0.56, 11.66, 22.37], [5.93, 3.9, 22.41], [5.13, 6.5, 22.4], [4.26, 9.12, 22.4], [3.32, 11.68, 22.38], [2.31, 14.2, 22.38], [7.82, 6.48, 22.42], [6.98, 9.1, 22.39], [6.07, 11.69, 22.39], [5.07, 14.22, 22.37], [4.4, 12.89, 12.76], [5.98, 10.31, 12.75], [1.4, 12.9, 12.72], [3.0, 10.31, 12.66], [4.66, 7.75, 12.73], [6.18, 5.18, 12.73], [0.03, 10.31, 12.74], [1.7, 7.75, 12.75], [3.27, 5.17, 12.72], [4.71, 2.59, 12.72], [0.34, 5.18, 12.73], [1.8, 2.6, 12.72], [5.79, 15.47, 12.74], [2.94, 12.04, 13.86], [4.51, 9.48, 13.9], [0.01, 12.03, 13.93], [1.58, 9.47, 13.9], [3.17, 6.91, 13.91], [4.7, 4.32, 13.92], [5.9, 12.03, 13.94], [0.22, 6.9, 13.91], [1.77, 4.33, 13.92], [3.25, 1.74, 13.92], [6.11, 6.91, 13.91], [7.61, 4.32, 13.93], [4.36, 14.6, 13.94], [2.91, 13.74, 15.12], [4.44, 11.18, 15.11], [-0.02, 13.75, 15.13], [1.52, 11.18, 15.1], [3.09, 8.62, 15.12], [4.63, 6.05, 15.13], [5.85, 13.74, 15.14], [0.13, 8.61, 15.13], [1.7, 6.05, 15.13], [3.22, 3.46, 15.13], [6.03, 8.62, 15.13], [7.57, 6.04, 15.13], [6.15, 3.46, 15.13], [1.48, 12.88, 16.39], [3.0, 10.32, 16.39], [5.83, 15.46, 16.39], [0.07, 10.31, 16.39], [1.63, 7.74, 16.39], [3.2, 5.17, 16.38], [4.4, 12.88, 16.39], [5.95, 10.32, 16.38], [7.52, 7.75, 16.38], [1.79, 2.6, 16.38], [4.58, 7.74, 16.38], [6.13, 5.17, 16.38], [4.72, 2.6, 16.39], [1.47, 14.6, 17.65], [2.98, 12.02, 17.65], [7.63, 4.32, 17.66], [0.05, 12.02, 17.65], [1.56, 9.44, 17.64], [3.12, 6.88, 17.64], [4.4, 14.6, 17.65], [5.9, 12.01, 17.65], [7.45, 9.44, 17.64], [1.75, 4.31, 17.65], [4.5, 9.44, 17.64], [6.07, 6.88, 17.64], [4.69, 4.32, 17.65], [4.6, 14.11, 1.48], [0.96, 1.24, 1.5], [0.06, 3.82, 1.53], [6.45, 8.96, 1.5], [5.52, 11.54, 1.47], [1.87, 14.1, 1.49], [2.78, 3.82, 1.52], [1.9, 6.39, 1.51], [0.98, 8.97, 1.48], [0.06, 11.54, 1.47], [5.5, 3.81, 1.51], [4.62, 6.39, 1.53], [3.72, 8.97, 1.48], [2.79, 11.54, 1.47], [3.7, 12.82, 3.71], [5.52, 15.39, 3.72], [6.43, 5.1, 3.74], [5.52, 7.68, 3.72], [4.61, 10.25, 3.71], [0.97, 12.82, 3.71], [1.88, 2.53, 3.73], [0.97, 5.1, 3.73], [0.06, 7.68, 3.71], [-0.85, 10.25, 3.71], [4.61, 2.52, 3.73], [3.7, 5.1, 3.74], [2.78, 7.68, 3.73], [1.88, 10.25, 3.71], [2.79, 11.53, 5.95], [4.61, 14.09, 5.97], [5.52, 3.81, 5.98], [4.61, 6.39, 5.96], [3.71, 8.96, 5.95], [0.07, 11.53, 5.96], [0.98, 1.23, 5.98], [0.06, 3.81, 5.97], [6.43, 8.97, 5.96], [5.52, 11.53, 5.94], [1.89, 14.1, 5.96], [2.79, 3.81, 5.98], [1.88, 6.39, 5.96], [0.98, 8.97, 5.95], [1.9, 10.24, 8.17], [3.74, 12.82, 8.18], [4.64, 2.52, 8.21], [3.7, 5.09, 8.2], [2.76, 7.67, 8.17], [-0.82, 10.25, 8.17], [5.55, 15.39, 8.2], [6.43, 5.09, 8.2], [5.5, 7.67, 8.18], [4.58, 10.26, 8.16], [1.04, 12.8, 8.21], [1.9, 2.52, 8.2], [0.96, 5.09, 8.2], [0.04, 7.67, 8.15], [0.91, 8.95, 10.39], [1.99, 14.1, 10.39], [2.79, 3.79, 10.41], [1.8, 6.35, 10.38], [4.72, 14.13, 10.41], [5.55, 3.82, 10.42], [4.54, 6.36, 10.39], [3.64, 8.94, 10.39], [0.22, 11.57, 10.37], [1.05, 1.24, 10.41], [7.3, 6.36, 10.4], [6.35, 8.94, 10.38], [5.48, 11.57, 10.36]], "top_of_the_easiest_route_A": [[0.02, 13.75, 18.85], [1.5, 11.16, 18.86], [6.19, 3.46, 18.85], [5.85, 13.73, 18.86], [7.36, 11.15, 18.87], [1.68, 6.02, 18.86], [2.94, 13.74, 18.85], [4.42, 11.15, 18.86], [5.99, 8.58, 18.86], [7.6, 6.03, 18.85], [3.03, 8.58, 18.87], [4.64, 6.02, 18.85], [3.26, 3.46, 18.85], [1.85, 2.61, 20.04], [1.47, 12.88, 20.05], [6.18, 5.19, 20.03], [5.85, 15.46, 20.05], [-0.0, 10.3, 20.05], [1.55, 7.74, 20.03], [4.77, 2.6, 20.05], [4.37, 12.88, 20.05], [5.86, 10.31, 20.04], [7.5, 7.76, 20.02], [2.92, 10.3, 20.05], [4.52, 7.74, 20.02], [3.21, 5.19, 20.02], [-0.44, 14.19, 22.39], [3.23, 3.9, 22.43], [2.43, 6.52, 22.39], [1.53, 9.12, 22.4], [0.56, 11.66, 22.37], [5.93, 3.9, 22.41], [5.13, 6.5, 22.4], [4.26, 9.12, 22.4], [3.32, 11.68, 22.38], [2.31, 14.2, 22.38], [7.82, 6.48, 22.42], [6.98, 9.1, 22.39], [6.07, 11.69, 22.39], [5.07, 14.22, 22.37], [4.34, 12.89, 12.74], [5.96, 10.34, 12.79], [1.42, 12.89, 12.73], [2.92, 10.32, 12.69], [4.61, 7.74, 12.69], [6.18, 5.19, 12.71], [-0.0, 10.32, 12.76], [1.61, 7.74, 12.76], [3.25, 5.19, 12.72], [4.71, 2.61, 12.73], [0.31, 5.18, 12.73], [1.81, 2.61, 12.72], [5.79, 15.47, 12.73], [2.92, 12.02, 13.92], [4.48, 9.48, 13.85], [-0.01, 12.04, 13.94], [1.53, 9.47, 13.93], [3.14, 6.92, 13.89], [4.68, 4.34, 13.91], [5.86, 12.04, 13.95], [0.17, 6.9, 13.92], [1.75, 4.34, 13.91], [3.25, 1.75, 13.93], [6.08, 6.92, 13.89], [7.6, 4.33, 13.92], [4.35, 14.61, 13.94], [2.89, 13.75, 15.13], [4.42, 11.17, 15.12], [-0.03, 13.76, 15.12], [1.49, 11.18, 15.13], [3.06, 8.62, 15.1], [4.62, 6.06, 15.12], [5.82, 13.75, 15.14], [0.1, 8.61, 15.14], [1.67, 6.05, 15.13], [3.21, 3.48, 15.12], [5.99, 8.62, 15.11], [7.55, 6.05, 15.12], [6.13, 3.47, 15.12], [1.47, 12.89, 16.39], [2.99, 10.31, 16.39], [5.82, 15.47, 16.39], [0.05, 10.32, 16.4], [1.62, 7.75, 16.39], [3.18, 5.18, 16.38], [4.39, 12.89, 16.39], [5.93, 10.32, 16.39], [7.51, 7.75, 16.38], [1.78, 2.61, 16.38], [4.56, 7.75, 16.37], [6.12, 5.18, 16.38], [4.71, 2.6, 16.38], [1.46, 14.61, 17.65], [2.97, 12.02, 17.65], [7.63, 4.32, 17.65], [0.04, 12.02, 17.65], [1.56, 9.44, 17.64], [3.11, 6.88, 17.64], [4.39, 14.6, 17.66], [5.9, 12.01, 17.65], [7.44, 9.44, 17.64], [1.74, 4.31, 17.65], [4.49, 9.44, 17.64], [6.07, 6.88, 17.64], [4.69, 4.32, 17.65], [4.62, 14.1, 1.48], [0.98, 1.24, 1.5], [0.08, 3.82, 1.53], [6.47, 8.97, 1.5], [5.54, 11.55, 1.48], [1.89, 14.1, 1.49], [2.8, 3.82, 1.52], [1.92, 6.4, 1.51], [1.0, 8.97, 1.48], [0.07, 11.54, 1.47], [5.52, 3.82, 1.51], [4.64, 6.4, 1.53], [3.74, 8.97, 1.49], [2.81, 11.54, 1.47], [3.74, 12.82, 3.72], [5.55, 15.38, 3.72], [6.47, 5.09, 3.73], [5.55, 7.68, 3.73], [4.65, 10.25, 3.72], [1.01, 12.81, 3.72], [1.92, 2.52, 3.72], [1.0, 5.11, 3.74], [0.1, 7.68, 3.72], [-0.81, 10.24, 3.72], [4.65, 2.52, 3.73], [3.74, 5.1, 3.73], [2.83, 7.68, 3.73], [1.92, 10.24, 3.71], [2.88, 11.52, 5.97], [4.69, 14.1, 5.96], [5.58, 3.81, 5.97], [4.67, 6.37, 5.94], [3.75, 8.97, 5.95], [0.12, 11.53, 5.94], [1.04, 1.24, 5.97], [0.14, 3.81, 5.95], [6.46, 8.98, 6.0], [5.57, 11.52, 5.98], [1.95, 14.1, 5.96], [2.86, 3.81, 5.97], [1.94, 6.38, 5.95], [1.01, 8.95, 5.94], [1.95, 10.26, 8.11], [3.82, 12.83, 8.18], [4.71, 2.53, 8.2], [3.77, 5.1, 8.19], [2.86, 7.66, 8.12], [-0.74, 10.22, 8.19], [5.63, 15.4, 8.2], [6.51, 5.09, 8.19], [5.6, 7.62, 8.12], [1.08, 12.83, 8.19], [1.97, 2.53, 8.2], [1.03, 5.09, 8.17], [0.16, 7.68, 8.17], [1.37, 9.04, 10.35], [2.06, 14.16, 10.41], [2.85, 3.82, 10.4], [1.94, 6.37, 10.38], [5.83, 11.65, 10.44], [4.84, 14.16, 10.42], [5.61, 3.83, 10.41], [4.62, 6.43, 10.34], [4.47, 9.85, 8.91], [0.32, 11.59, 10.39], [1.11, 1.27, 10.42], [7.37, 6.38, 10.38], [6.53, 9.03, 10.37], [3.05, 11.65, 10.34]]}, "run_times": ["search for forms and paths on the learned potential PET-MAD, 24 runs (127 to 175 atoms): 2 to 3,818 s each on 8 vCPUs (AMD EPYC, Intel Xeon).", "search for forms and paths on the learned potential PET-MAD, 2 runs (174 to 176 atoms): 2,763 to 8,473 s each on 16 vCPUs (AMD EPYC).", "r²SCAN relaxations of forms, paths and saddles in the DFT code, 86 runs (174 to 175 atoms): 300 to 2,875 s each on 16 vCPUs (AMD EPYC, Intel Xeon).", "r²SCAN single point, with a search for lower electronic states, in the DFT code, 5 runs (127 to 175 atoms): 34 to 54 s each on one H100.", "PBEsol stresses of the perfect crystal, for its lattice, in the DFT code (1 atoms): 5 s on 16 vCPUs (AMD EPYC).", "PBEsol single point, with a search for lower electronic states, in the DFT code, 8 runs (127 to 175 atoms): 28 to 46 s each on one H100.", "RPBE stresses of the perfect crystal, for its lattice, in the DFT code (1 atoms): 4 s on 16 vCPUs (AMD EPYC).", "RPBE single point, with a search for lower electronic states, in the DFT code, 8 runs (127 to 175 atoms): 19 to 38 s each on one H100.", "r²SCAN single point, with a search for lower electronic states, in the DFT code, 10 runs (128 to 174 atoms): 387 to 1,674 s each on 16 vCPUs (AMD EPYC, Intel Xeon, Intel Xeon 6975P-C).", "r²SCAN single point, with a search for lower electronic states, in the DFT code (175 atoms): 56 s on one H200.", "PBEsol single point, with a search for lower electronic states, in the DFT code (175 atoms): 27 s on one H200.", "RPBE single point, with a search for lower electronic states, in the DFT code (175 atoms): 27 s on one H200.", "r²SCAN relaxations of forms, paths and saddles in the DFT code, 7 runs (127 to 128 atoms): 335 to 936 s each on 8 vCPUs (AMD EPYC, Intel Xeon).", "PBEsol single point, with a search for lower electronic states, in the DFT code (128 atoms): 217 s on 16 vCPUs (AMD EPYC).", "RPBE single point, with a search for lower electronic states, in the DFT code (128 atoms): 160 s on 16 vCPUs (AMD EPYC)."]}